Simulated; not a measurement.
{"series": "Wet etching by OH⁻, with 4 further water molecules: Ge(GeH₃)–GeH₃, with H or OH on the centre", "what_changes": "the number of OH groups on the centre", "about": "These values are gathered from the members' own records, and the series may have further members that aren't given here. A pair of members is compared in the methods that have both. The methods disagree on it if two put it in opposite orders, each by more than any stated margin, and it's otherwise too close to tell if one is within that margin. Signs are counted likewise. A percentage is null where the mean size is within the margin. Agreement between methods doesn't show that they're right.", "quantities": [{"quantity": "the free-energy barrier at 25 °C, in kJ/mol, as the largest rise from the separate reactants, their complex or an intermediate", "methods_and_checks": ["Each cluster is a free molecule, whose name gives the bond that breaks after a dash, or as atoms 1 and 2 of its SMILES, and one step's rate isn't a film's etch rate. The functionals' values are def2-TZVPD single points by PySCF 2.15.1, in SMD water unless another continuum is named, on B3LYP-D4's structures, which a learned potential proposed, and with B3LYP-D4's vibrations. Any CCSD(T) is Psi4 1.11's DLPNO, with MP2's correction to the basis limit and ωB97M-V's solvation. The separate reactants are the cluster alone, and the etchant with its waters, each at 1 mol/L but for water, which is pure. Every method's barrier is along the path whose top is the lowest found by ωB97M-V, though it may start from a minimum beside that path, and every method's highest free energy is on that same path, which needn't be the lowest by the other methods. These calculations missed their check against measurements. ωB97M-V's barriers are 13 kJ/mol (17%) off on average for molecules in water, and order 49 of 53 clearly different pairs rightly, but its differences are about as far off as the measured ones are large. Against films' etch rates it's 27 kJ/mol (30%) off for Si, Ge and their compounds, and 44 (54%) too low for metals' oxides. It orders only 24 of 35 clear pairs of films rightly, and wrongly makes nitride faster than silica in dilute HF, and Ge slower than Si in H₂O₂.", "Water's own path also runs in such a bath, so a barrier above water's doesn't mean that this etchant slows the step."], "members": [{"member": "GeH₂(GeH₃)–GeH₃", "note": "Direct.", "ωB97M-V": 115.7, "PBE0-D3(BJ)": 109.4, "r²SCAN-D4": 104.1, "LC-ωPBE-D3(BJ)": 124.2, "ωB97M-V in C-PCM": 103.8}, {"member": "Ge(GeH₃)(OH)₂–GeH₃", "note": "Associative.", "ωB97M-V": 74.5, "PBE0-D3(BJ)": 70.5, "r²SCAN-D4": 59.2, "LC-ωPBE-D3(BJ)": 85.2, "ωB97M-V in C-PCM": 54.5}], "agreement": {"margin": 4.0, "all methods": {"on_each_member's_sign": {"agree": 2, "disagree": 0}, "on_each_pair's_order": {"agree": 1, "disagree": 0}}, "PBE0-D3(BJ) against ωB97M-V": {"on_each_member's_sign": {"agree": 2, "disagree": 0}, "on_each_pair's_order": {"agree": 1, "disagree": 0}, "mean_difference": -5.15, "mean_absolute_difference_as_percent_of_the_mean_size": 5.4, "mean_absolute_difference_in_changes_between_members_as_percent_of_their_mean_size": 5.6}, "r²SCAN-D4 against ωB97M-V": {"on_each_member's_sign": {"agree": 2, "disagree": 0}, "on_each_pair's_order": {"agree": 1, "disagree": 0}, "mean_difference": -13.5, "mean_absolute_difference_as_percent_of_the_mean_size": 14.1, "mean_absolute_difference_in_changes_between_members_as_percent_of_their_mean_size": 9.0}, "LC-ωPBE-D3(BJ) against ωB97M-V": {"on_each_member's_sign": {"agree": 2, "disagree": 0}, "on_each_pair's_order": {"agree": 1, "disagree": 0}, "mean_difference": 9.6, "mean_absolute_difference_as_percent_of_the_mean_size": 10.1, "mean_absolute_difference_in_changes_between_members_as_percent_of_their_mean_size": 5.3}, "ωB97M-V in C-PCM against ωB97M-V": {"on_each_member's_sign": {"agree": 2, "disagree": 0}, "on_each_pair's_order": {"agree": 1, "disagree": 0}, "mean_difference": -16.0, "mean_absolute_difference_as_percent_of_the_mean_size": 16.8, "mean_absolute_difference_in_changes_between_members_as_percent_of_their_mean_size": 19.7}}}, {"quantity": "the path's highest free energy above the separate reactants at 25 °C, in kJ/mol", "methods_and_checks": ["Each cluster is a free molecule, whose name gives the bond that breaks after a dash, or as atoms 1 and 2 of its SMILES, and one step's rate isn't a film's etch rate. The functionals' values are def2-TZVPD single points by PySCF 2.15.1, in SMD water unless another continuum is named, on B3LYP-D4's structures, which a learned potential proposed, and with B3LYP-D4's vibrations. Any CCSD(T) is Psi4 1.11's DLPNO, with MP2's correction to the basis limit and ωB97M-V's solvation. The separate reactants are the cluster alone, and the etchant with its waters, each at 1 mol/L but for water, which is pure. Every method's barrier is along the path whose top is the lowest found by ωB97M-V, though it may start from a minimum beside that path, and every method's highest free energy is on that same path, which needn't be the lowest by the other methods. These calculations missed their check against measurements. ωB97M-V's barriers are 13 kJ/mol (17%) off on average for molecules in water, and order 49 of 53 clearly different pairs rightly, but its differences are about as far off as the measured ones are large. Against films' etch rates it's 27 kJ/mol (30%) off for Si, Ge and their compounds, and 44 (54%) too low for metals' oxides. It orders only 24 of 35 clear pairs of films rightly, and wrongly makes nitride faster than silica in dilute HF, and Ge slower than Si in H₂O₂.", "Water's own path also runs in such a bath, so a barrier above water's doesn't mean that this etchant slows the step."], "members": [{"member": "GeH₂(GeH₃)–GeH₃", "ωB97M-V": 115.7, "PBE0-D3(BJ)": 109.4, "r²SCAN-D4": 104.1, "LC-ωPBE-D3(BJ)": 124.2, "ωB97M-V in C-PCM": 103.8}, {"member": "Ge(GeH₃)(OH)₂–GeH₃", "ωB97M-V": 74.5, "PBE0-D3(BJ)": 70.5, "r²SCAN-D4": 59.2, "LC-ωPBE-D3(BJ)": 85.2, "ωB97M-V in C-PCM": 54.4}], "agreement": {"margin": 4.0, "all methods": {"on_each_member's_sign": {"agree": 2, "disagree": 0}, "on_each_pair's_order": {"agree": 1, "disagree": 0}}, "PBE0-D3(BJ) against ωB97M-V": {"on_each_member's_sign": {"agree": 2, "disagree": 0}, "on_each_pair's_order": {"agree": 1, "disagree": 0}, "mean_difference": -5.15, "mean_absolute_difference_as_percent_of_the_mean_size": 5.4, "mean_absolute_difference_in_changes_between_members_as_percent_of_their_mean_size": 5.6}, "r²SCAN-D4 against ωB97M-V": {"on_each_member's_sign": {"agree": 2, "disagree": 0}, "on_each_pair's_order": {"agree": 1, "disagree": 0}, "mean_difference": -13.5, "mean_absolute_difference_as_percent_of_the_mean_size": 14.1, "mean_absolute_difference_in_changes_between_members_as_percent_of_their_mean_size": 9.0}, "LC-ωPBE-D3(BJ) against ωB97M-V": {"on_each_member's_sign": {"agree": 2, "disagree": 0}, "on_each_pair's_order": {"agree": 1, "disagree": 0}, "mean_difference": 9.6, "mean_absolute_difference_as_percent_of_the_mean_size": 10.1, "mean_absolute_difference_in_changes_between_members_as_percent_of_their_mean_size": 5.3}, "ωB97M-V in C-PCM against ωB97M-V": {"on_each_member's_sign": {"agree": 2, "disagree": 0}, "on_each_pair's_order": {"agree": 1, "disagree": 0}, "mean_difference": -16.0, "mean_absolute_difference_as_percent_of_the_mean_size": 16.8, "mean_absolute_difference_in_changes_between_members_as_percent_of_their_mean_size": 19.9}}}]}